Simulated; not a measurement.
{"series": "Local modes of N_Ge–Sn_Ge in germanium, by charge", "what_changes": "the charge", "about": "These values are gathered from the members' own records, and the series may have further members that aren't given here. A pair of members is compared in the methods that have both. The methods disagree on it if two put it in opposite orders, each by more than any stated margin, and it's otherwise too close to tell if one is within that margin. Signs are counted likewise. A percentage is null where the mean size is within the margin. Agreement between methods doesn't show that they're right.", "quantities": [{"quantity": "the harmonic wavenumber of the highest local vibrational mode of the defect's light atoms and their neighbours, in cm⁻¹", "methods_and_checks": ["Plane-wave PAW DFT in VASP, by finite displacements, in cells of 64 to 224 sites. Each method relaxes the defect itself, on one fixed lattice. A mode counts as local only outside the host's phonon bands, so a defect with none may still vibrate faster than one whose mode lies in a gap between them. Another method's value is for the mode that is highest in r²SCAN, though it may not be that method's own highest. It's r²SCAN's value times their ratio, which may be from a smaller cell or fewer k-points. A small v is a vacancy. For modes of heavier atoms, r²SCAN passed a check against 45 measured lines in semiconductors, with none in an oxide. It found no mode for one. Its harmonic values of the rest were 2.0% off on average and 9% at worst, and its changes between defects in one host were 8% off, with the right sign in 269 of the 270 that were over 3%. HSE06 was about 2% off, and PBEsol and RPBE 3 to 4% too low."], "members": [{"member": "-1", "note": "In r²SCAN it lies 111% above the host's phonon bands. The light atom with the largest share is N (92%), which is nearest to Ge at 1.91 Å and Ge at 1.91 Å. Its form may be metastable in r²SCAN.", "r²SCAN": 626.0, "HSE06": 652.0, "PBEsol": 609.0, "RPBE": 603.0}, {"member": "0", "note": "In r²SCAN it lies 37% above the host's phonon bands. The light atom with the largest share is N (92%), which is nearest to Ge at 2.11 Å and Ge at 2.11 Å.", "r²SCAN": 406.0, "HSE06": 413.0, "PBEsol": 392.0, "RPBE": 399.0}, {"member": "+1", "note": "In r²SCAN it lies 41% above the host's phonon bands. The light atom with the largest share is N (92%), which is nearest to Ge at 2.11 Å and Ge at 2.11 Å.", "r²SCAN": 418.0, "HSE06": 434.0, "PBEsol": 409.0, "RPBE": 412.0}], "agreement": {"margin": 10.0, "all methods": {"on_each_member's_sign": {"agree": 3, "disagree": 0}, "on_each_pair's_order": {"agree": 3, "disagree": 0}}, "HSE06 against r²SCAN": {"on_each_member's_sign": {"agree": 3, "disagree": 0}, "on_each_pair's_order": {"agree": 3, "disagree": 0}, "mean_difference": 16.3, "mean_absolute_difference_as_percent_of_the_mean_size": 3.4, "mean_absolute_difference_in_changes_between_members_as_percent_of_their_mean_size": 8.6}, "PBEsol against r²SCAN": {"on_each_member's_sign": {"agree": 3, "disagree": 0}, "on_each_pair's_order": {"agree": 3, "disagree": 0}, "mean_difference": -13.3, "mean_absolute_difference_as_percent_of_the_mean_size": 2.8, "mean_absolute_difference_in_changes_between_members_as_percent_of_their_mean_size": 3.6}, "RPBE against r²SCAN": {"on_each_member's_sign": {"agree": 3, "disagree": 0}, "on_each_pair's_order": {"agree": 3, "disagree": 0}, "mean_difference": -12.0, "mean_absolute_difference_as_percent_of_the_mean_size": 2.5, "mean_absolute_difference_in_changes_between_members_as_percent_of_their_mean_size": 7.7}}}]}